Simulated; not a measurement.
{"series": "Adsorption of OH on NHx-ended silicon nitride", "what_changes": "its form and face", "about": "These values are gathered from the members' own records, and the series may have further members that aren't given here. A pair of members is compared in the methods that have both. The methods disagree on it if two put it in opposite orders, each by more than any stated margin, and it's otherwise too close to tell if one is within that margin. Signs are counted likewise. A percentage is null where the mean size is within the margin. Agreement between methods doesn't show that they're right.", "quantities": [{"quantity": "adsorption energy, in eV", "methods_and_checks": ["Plane-wave PAW DFT, with one adsorbate in a periodic slab's cell. A learned potential proposed the poses, r²SCAN+rVV10 relaxed the best, and the other functionals took its lowest structure, which they relaxed again on metals and left as it was elsewhere, so another form may be lower in them. Each value is for the lowest structure found in which the adsorbate stays whole, counted from the clean slab and the free adsorbate, and is negative for binding. A member that reacted in every start, or in effect in its lowest structure, is missing. Reactions weren't searched for and no barrier was calculated, so a member with no remark on a lower product may be only metastable too. Members can also differ in their cell, as each one's coverage shows, and unlike surfaces in their slab's thickness and in how fully they're ended."], "members": [{"member": "β-Si₃N₄(0001) with 6.0 NH₂ and 6.0 NH per nm²", "note": "0.7 per nm²; hydrogen-bonded; this state may have a partly filled band, so its energy may depend more than usual on the coverage; its class is unchecked against measurements; its own record has a doubt", "r²SCAN+rVV10": -0.85, "rev-vdW-DF2": -1.25, "RPBE-D3": -1.16, "HSE06-D3": -0.14}, {"member": "β-Si₃N₄(10-10) with 4.5 NH₂ and 4.5 NH per nm²", "note": "0.8 per nm²; O bonded to the surface's Si at 1.64 Å, hydrogen-bonded, with 1 Si–N bond of the slab opened; the search also met a lower product of a reaction, at -1.46 eV in r²SCAN+rVV10; its class is unchecked against measurements", "r²SCAN+rVV10": -1.22, "rev-vdW-DF2": -1.44, "RPBE-D3": -1.26, "HSE06-D3": -0.89, "ωB97M-V": -0.84}, {"member": "amorphous Si₃N₄ with 4.3 NH₂ and 4.3 NH per nm²", "note": "0.9 per nm²; O bonded to the surface's Si at 1.66 Å, hydrogen-bonded, with 1 Si–N bond of the slab opened, reaching below the outermost atoms; counted from a metastable form of the clean slab; its class is unchecked against measurements", "r²SCAN+rVV10": -2.91, "rev-vdW-DF2": -2.96, "RPBE-D3": -2.78, "HSE06-D3": -2.52, "ωB97M-V": -2.56}], "agreement": {"margin": 0.05, "all methods": {"on_each_member's_sign": {"agree": 3, "disagree": 0}, "on_each_pair's_order": {"agree": 3, "disagree": 0}}, "rev-vdW-DF2 against r²SCAN+rVV10": {"on_each_member's_sign": {"agree": 3, "disagree": 0}, "on_each_pair's_order": {"agree": 3, "disagree": 0}, "mean_difference": -0.223, "mean_absolute_difference_as_percent_of_the_mean_size": 13.5, "mean_absolute_difference_in_changes_between_members_as_percent_of_their_mean_size": 17.0}, "RPBE-D3 against r²SCAN+rVV10": {"on_each_member's_sign": {"agree": 3, "disagree": 0}, "on_each_pair's_order": {"agree": 3, "disagree": 0}, "mean_difference": -0.0733, "mean_absolute_difference_as_percent_of_the_mean_size": 9.6, "mean_absolute_difference_in_changes_between_members_as_percent_of_their_mean_size": 21.4}, "HSE06-D3 against r²SCAN+rVV10": {"on_each_member's_sign": {"agree": 3, "disagree": 0}, "on_each_pair's_order": {"agree": 3, "disagree": 0}, "mean_difference": 0.477, "mean_absolute_difference_as_percent_of_the_mean_size": 28.7, "mean_absolute_difference_in_changes_between_members_as_percent_of_their_mean_size": 18.4}, "ωB97M-V against r²SCAN+rVV10": {"on_each_member's_sign": {"agree": 2, "disagree": 0}, "on_each_pair's_order": {"agree": 1, "disagree": 0}, "mean_difference": 0.365, "mean_absolute_difference_as_percent_of_the_mean_size": 17.7, "mean_absolute_difference_in_changes_between_members_as_percent_of_their_mean_size": 1.8}}}]}